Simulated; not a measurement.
{"reaction": "TiCpCl3 + CH3 → TiCpCl2 + CH3Cl", "what": "Abstraction in the gas: CH3 takes Cl from Ti.", "abbreviations": {"Cp": "cyclopentadienyl, C5H5"}, "about": "One reaction of two uncharged molecules in the gas. The first is a precursor for atomic layer or chemical vapour deposition, a fragment of one or the product of its earlier exchanges, and the other a co-reactant, etchant, by-product or radical that it may meet. Such reactions run where doses overlap, and are only analogues of those on a surface. The reaction was listed by rule, so the same pair may react faster in another way, and its molecules may never have been made. Each is taken as a monomer, though some, such as BH3 and many of Al's, dimerise. Formulas show which atoms are joined, and no multiple bonds.", "method": {"program": "PySCF 2.15.1, in Gaussian basis sets with density fitting. Elements beyond Kr have scalar-relativistic core potentials, and lighter ones no relativity.", "search": "The learned potential OrbMol-v2 searched each molecule's shapes, conformers and spins. It sought the path from random guesses with the bonds half made, and by drawing the free molecules together, and followed each saddle down on both sides. Isomers of one complex are taken to interconvert freely.", "structures": "The lowest few forms of each molecule and the lowest path's saddles were relaxed in ωB97X-D3(BJ), in def2-TZVP with def2-SVP on C and H. So were that path's intermediates, and the reactants' complex and the deepest one where the potential binds them by over 34 kJ/mol, in one whole spin. That functional also gave the harmonic vibrations (by finite differences), the dipoles, the Mayer bond orders and the Hirshfeld charges, whose free atoms are spherical, spin-restricted Hartree–Fock ones.", "energies": "Single points on those structures in def2-TZVPD, with no counterpoise correction. ωB97M-V is the main method, and each molecule has the spin that is lowest in it. Open shells are unrestricted, and so is a singlet saddle, pair's complex or molecule with a partly filled d shell, where ωB97X-D3(BJ) finds that lower. Those states were tested for stability only in that functional, from which the others start. The d⁰ molecules of Cr, Ru and Os were tested too, unless a doubt says otherwise, but are taken as open shells only where all four functionals prefer that by 8 kJ/mol or more, since exact exchange favours it. Other singlet molecules are restricted and untested. r²SCAN has no exact exchange, and usually puts barriers too low. Spin–orbit coupling is left out, but for the levels of free O, OH and halogen atoms, which are from separate first-order PBE0 runs in our DFT code.", "CCSD(T)": "On restricted Hartree–Fock orbitals with a frozen core, in def2-TZVPP, plus MP2's change on going to def2-QZVPP. It isn't extrapolated to a complete basis. Transition metals' outer s and p shells, and the d shells of Ga to Br and In to I, are correlated in these valence bases with no counterpoise correction, which overbinds their saddles and complexes (by up to 26 kJ/mol, or 39%, in a few tests in MP2).", "thermal_terms": "Ideal gases at 1 bar, of rigid rotors with unscaled harmonic vibrations, each in one conformer. The entropy of modes under about 100 cm⁻¹ is damped by Grimme's formula. All the methods share these terms.", "rates": "Transition-state theory from the free reactants over each saddle, with Eckart's tunnelling. That is in series with their meeting, as hard spheres 5 Å across, and with the products' parting, by detailed balance with such a meeting (or for a single product, with its falling apart at kT/h). They're forward rates, in the limit of high pressure, with any complex in a steady state. An error of 10 kJ/mol changes one eightfold at 300 °C. The shared entropies' error can be tenfold too, and isn't in the spread."}, "known_errors": ["Against measurements on small molecules, ωB97M-V missed three of our five marks. Its reaction enthalpies are off by 7 kJ/mol on average (8%) in 27 cases with no transition metal, which passed, and by 20 (24%) in 14 with one, which missed. Its 16 rates of abstraction are off threefold on average, which passed. Its 12 other rates are off twentyfold, and their changes between like cases by 106%, which missed. The worst are its only two of transition metals: Ti(NMe2)4 with NH3 is ten million times too slow, for no known reason, and Fe(CO)4 with H2, which changes spin, 20,000 times too fast. Its 20 activation energies are off by 7 kJ/mol (42%), which missed. In that order CCSD(T), which lacks that Ti case, is off by 6%, 16%, elevenfold, eightfold and 21%. Four more cases have no calculated rate. Nearly all the rates are of silanes and germanes, and none is of Mo, W, Ru, Rh or Ir, nor of an exchange between centres, a silylation, an addition to an oxo or a transfer of O.", "In 47 random cases with a rate, most of them small, a separate search from other random starts gave one over ten times higher in 1 (2%), by 300,000 times, and over ten times lower in 2.", "DFT refines only the potential's lowest saddle for a stage, unless that fails. "], "molecules": {"TiCpCl3": {"spin": "singlet", "reacting_bonds": ["Ti–Cl 2.21 Å, order 1.14"], "dipole_D": 4.82, "symmetry_number": 1}, "CH3": {"spin": "doublet", "dipole_D": 0.0, "symmetry_number": 6}, "TiCpCl2": {"spin": "doublet", "dipole_D": 3.92, "symmetry_number": 1}, "CH3Cl": {"spin": "singlet", "reacting_bonds": ["C–Cl 1.77 Å, order 0.97"], "charges_e": ["C -0.08"], "dipole_D": 1.95, "symmetry_number": 3}}, "reaction_enthalpy_at_298_K_kJ_mol": {"ωB97M-V": -29.5, "PW6B95-D3(BJ)": -14.0, "PBE0-D3(BJ)": -9.0, "r²SCAN-D4": 36.7, "CCSD(T)": 7.2, "range": "66.2 kJ/mol, 343% of their mean size", "signs": "differ"}, "of_which_zero_point_kJ_mol": 15.5, "reaction_entropy_at_298_K_J_mol_K": 9.4, "ωB97M-V_reaction_free_energy_at_1_bar_kJ_mol": {"100 °C": -32.7, "200 °C": -32.9, "300 °C": -32.7, "400 °C": -32.3}, "paths": [{"whole_spin": "doublet", "tries": 208, "path": "The lowest found. A lower one may exist.", "stages": [{"saddle_between": "the reactants' complex and the products' complex, by descents in DFT", "imaginary_mode_cm-1": "696i", "enthalpy_over_the_free_reactants_at_298_K_kJ_mol": {"ωB97M-V": 43.7, "PW6B95-D3(BJ)": 27.7, "PBE0-D3(BJ)": 27.4, "r²SCAN-D4": 25.1, "range": "18.6 kJ/mol, 60% of their mean size", "signs": "agree"}, "of_which_zero_point_kJ_mol": 9.2, "entropy_at_298_K_J_mol_K": -138.9, "parting": ["Ti–Cl 2.23 Å, order 0.99"], "forming": ["C–Cl 2.35 Å, order 0.30"], "other_bonds_between_the_two": ["Ti–C 3.96 Å, order 0.17"], "charge_on_the_first_reactants_atoms_e": -0.07, "spin_on_them": 0.38, "structure_Å": "Ti 0.00 0.00 0.00; C -0.33 1.78 -1.48; H -1.25 2.35 -1.42; C 0.85 2.03 -0.72; H 0.98 2.82 0.01; C 1.80 1.03 -1.05; H 2.80 0.93 -0.63; C 1.21 0.15 -1.99; H 1.65 -0.75 -2.40; C -0.11 0.61 -2.25; H -0.85 0.12 -2.88; Cl -0.30 -2.15 -0.46; Cl 1.27 -0.02 1.83; Cl -1.92 0.67 0.95; C 0.32 0.55 3.91; H -0.66 0.86 3.53; H 1.02 1.33 4.22; H 0.39 -0.42 4.40"}], "lowest_complexes_found": [{"what": "the products' complex", "enthalpy_over_the_free_reactants_at_298_K_kJ_mol": {"ωB97M-V": -68.4, "PW6B95-D3(BJ)": -50.2, "PBE0-D3(BJ)": -45.4, "r²SCAN-D4": 2.5, "range": "70.9 kJ/mol, 170% of their mean size", "signs": "differ"}, "entropy_at_298_K_J_mol_K": -143.4, "parting": ["Ti–Cl 2.56 Å, order 0.38"], "forming": ["C–Cl 1.79 Å, order 0.90"], "charge_on_the_first_reactants_atoms_e": -0.16, "spin_on_them": 1.0}, {"what": "the reactants' complex", "enthalpy_over_the_free_reactants_at_298_K_kJ_mol": {"ωB97M-V": -5.5, "PW6B95-D3(BJ)": -6.9, "PBE0-D3(BJ)": -6.1, "r²SCAN-D4": -3.8, "range": "3.1 kJ/mol, of values near zero", "signs": "agree"}, "entropy_at_298_K_J_mol_K": -107.5, "parting": ["Ti–Cl 2.21 Å, order 1.12"], "forming": ["C–Cl 3.77 Å, order 0.00"], "charge_on_the_first_reactants_atoms_e": -0.01, "spin_on_them": 0.04}]}], "rates": {"°C": [100, 200, 300, 400], "log10_rate_constant_cm3_per_molecule_and_s": {"ωB97M-V": [-19.8, -18.4, -17.6, -16.9], "PW6B95-D3(BJ)": [-17.5, -16.7, -16.1, -15.7], "PBE0-D3(BJ)": [-17.5, -16.6, -16.1, -15.7], "r²SCAN-D4": [-17.3, -16.5, -15.9, -15.5], "range": [2.5, 1.9, 1.7, 1.4]}, "ωB97M-V_log10_chance_per_collision": [-10.5, -9.3, -8.4, -7.8], "ωB97M-V_limited_at_300_°C_by": "a saddle", "ωB97M-V_tunnelling_factor_at_the_highest_saddle": [1.4, 1.2, 1.1, 1.1]}, "run_times": ["search over shapes, conformers and spins, with the learned potential OrbMol-v2, 4 runs (4 to 14 atoms): 13 to 53 s each on 4 vCPUs (AMD EPYC).", "ωB97X-D3(BJ) relaxations and vibrations, and single points in four functionals, in PySCF, 2 runs (13 to 14 atoms): 940 to 989 s each on 8 vCPUs (AMD EPYC).", "ωB97X-D3(BJ) relaxations and vibrations, and single points in four functionals, in PySCF, 2 runs (4 to 5 atoms): 17 to 38 s each on 4 vCPUs (AMD EPYC).", "search for a reaction's path, with the learned potential OrbMol-v2, 2 runs (18 atoms): 538 to 741 s each on 16 vCPUs (AMD EPYC, Intel Xeon).", "ωB97X-D3(BJ) saddle search and vibrations, and single points in four functionals, in PySCF (18 atoms): 7,692 s on 8 vCPUs (Intel Xeon).", "ωB97X-D3(BJ) relaxation of a complex, its vibrations, and single points in four functionals, in PySCF, 2 runs (18 atoms): 2,082 to 3,985 s each on 8 vCPUs (AMD EPYC).", "CCSD(T) in a triple-zeta basis, and MP2 in that and a quadruple-zeta one, in PySCF, 2 runs (13 to 14 atoms): 2,905 to 15,247 s each on 32 vCPUs (AMD EPYC).", "CCSD(T) in a triple-zeta basis, and MP2 in that and a quadruple-zeta one, in PySCF, 2 runs (4 to 5 atoms): 11 to 18 s each on 4 vCPUs (AMD EPYC)."]}